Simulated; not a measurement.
{"formula": "NbP2O7", "space_group": "P2_1", "property": "Bader charges", "method": {"name": "r²SCAN, with Bader's analysis of the density", "program": "our DFT code", "known_error": "In our tests on over 100 crystals, our DFT code's and VASP's mean charges of an element differed by 0.01 e in the median, and by about 0.3 e at most, in perchlorates, where our DFT code's match a calculation with all the electrons."}, "notes": ["Sites are numbered by element in the order of the structure's list, and are given only where an element's atoms differ by 0.05 e or more.", "A Bader charge is not an oxidation state: in a salt it's usually smaller, and in an alloy it also counts how the atoms share the space.", "Our own script averages the atoms' charges, and gives any maximum of the density on a bond between two like atoms of a non-metal or metalloid to those atoms.", "The remaining notes are on the crystal's structure and ground state.", "r²SCAN can choose the wrong magnetic order, or give one to a crystal that really has none."], "caution": "The crystal's structure or ground state is in some doubt; see the notes after the results.", "values": {"mean_charges_e": {"Nb": 2.66, "P": 3.9, "O": -1.49}, "charges_of_unlike_sites_e": {"O1": -1.47, "O2": -1.48, "O3": -1.49, "O4": -1.49, "O5": -1.59, "O6": -1.46, "O7": -1.48}, "mean_basin_volumes_Å3": {"Nb": 10.5, "P": 2.8, "O": 16.5}}, "structure": {"cell": {"a": 5.024, "b": 8.352, "c": 7.019, "beta": 106.59}, "sites": [["Nb", "2a", 0.2066, 0, 0.2244], ["P", "2a", 0.2398, 0.7291, 0.6016], ["P", "2a", 0.3948, 0.3168, 0.014], ["O", "2a", 0.0034, 0.1695, 0.3268], ["O", "2a", 0.1682, 0.4415, 0.9747], ["O", "2a", 0.1368, 0.8268, 0.415], ["O", "2a", 0.2848, 0.1478, 0.011], ["O", "2a", 0.4115, 0.8525, 0.7662], ["O", "2a", 0.4204, 0.8346, 0.1242], ["O", "2a", 0.4284, 0.5913, 0.5847]], "relaxed_in": "r²SCAN", "starting_structure": "a guess, made by putting other elements into another crystal's structure, and relaxing or resizing it with learned potentials"}, "ground_state": {"method": "r²SCAN", "program": "our DFT code", "energy_above_hull_meV_per_atom": 16, "magnetic_order": "ferromagnetic", "kind_of_order_is_decided_in_this_method": false}, "notes_on_the_results": {"notes": ["The basins leave out 7% of the cell, where the density is under 0.001 electrons per bohr³.", "The remaining notes are on the crystal's structure and ground state.", "The magnetic order is undecided, since the lowest states are too close to rank with confidence.", "The gap depends on the order: in r²SCAN and on the same k-points, another state, with opposed spins and no net moment, has a gap that is 0.11 eV wider.", "Without a U, the gap in r²SCAN of a compound with moments on an open d shell can be several times too narrow."]}, "run_times": {"this_property": ["Our DFT code, r²SCAN single point with Bader charges (20 atoms, 144 k-points, spin-polarised): 52 s on 16 vCPUs (AMD EPYC)."]}}